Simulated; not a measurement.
{"material": "amorphous Si₈₅Al₁₀Mg₅ oxide", "family": "silicate, aluminate and oxynitride glasses", "design": {"Al": 10, "Mg": 5, "Sr": 0, "La": 0, "Y": 0, "Sc": 0, "Ta": 0, "Ti": 0, "nitrogen": 0}, "nominal_atomic_percent": {"Si": 29.31, "Al": 3.45, "Mg": 1.72, "O": 65.52}, "method": "One small cell of this glass, which a learned potential quenched from the melt. r²SCAN in the DFT code relaxed the atoms without spin, in a cell whose volume the potential had set, and HSE06 was run on the result. A gap lies between a cell's highest filled and lowest empty levels at Γ, so tail and defect states count. The formation energy is from the elements' crystals and O₂ and N₂ molecules, with no correction. The quench is many orders of magnitude faster than any real melt's, and the glass has no hydrogen or pores, so a deposited film may be denser or lighter. This composition may crystallise or unmix when it is really melted.", "check_against_measurements": "None of these values has been checked against measurements.", "atoms_in_the_cell": {"Al": 4, "Mg": 1, "O": 53, "Si": 23}, "shows_crystalline_order": false, "formation_energy_ev_per_atom": -2.939, "r2scan_gap_ev": 5.494, "hse06_gap_ev": 6.603, "relaxation": {"converged": true, "steps": 7, "energy_change_ev": -0.072, "largest_force_left_ev_per_angstrom": 0.048}, "structure_from_the_learned_potential": {"cubic_cell_side_angstrom": 10.59, "positions_angstrom": {"Al": [[2.935, 0.052, 4.592], [2.742, 7.218, 9.57], [3.858, 2.692, 0.789], [6.638, 5.014, 6.322]], "Mg": [[1.854, 4.826, 10.524]], "O": [[6.863, 9.32, 5.586], [3.816, 1.404, 7.871], [4.54, 10.063, 4.463], [7.099, 2.853, 2.658], [8.832, 10.048, 10.058], [10.279, 8.816, 3.756], [1.326, 8.206, 5.677], [8.559, 2.857, 9.365], [7.499, 3.819, 5.052], [2.659, 8.058, 8.067], [1.669, 7.827, 2.49], [6.286, 8.242, 3.379], [8.74, 0.971, 1.635], [3.061, 4.644, 4.252], [6.79, 0.251, 3.346], [6.457, 1.592, 8.327], [0.796, 4.059, 3.097], [1.089, 6.526, 9.917], [4.852, 3.576, 8.716], [8.23, 5.016, 0.33], [2.322, 1.051, 5.83], [6.343, 6.675, 1.318], [0.087, 9.713, 1.377], [3.11, 2.843, 2.356], [8.825, 1.692, 4.196], [2.354, 2.887, 10.41], [4.181, 6.918, 2.897], [7.986, 7.574, 10.228], [2.435, 5.423, 1.753], [8.586, 2.029, 6.806], [10.044, 3.774, 5.306], [1.866, 10.309, 3.315], [0.185, 1.188, 10.471], [1.248, 2.057, 8.174], [7.661, 8.793, 7.934], [3.325, 7.712, 0.516], [3.127, 6.247, 6.202], [10.037, 8.121, 8.732], [0.133, 3.78, 10.148], [2.691, 3.567, 6.616], [0.809, 6.327, 7.329], [9.464, 5.473, 8.738], [10.582, 6.255, 4.495], [6.329, 5.452, 3.497], [3.423, 5.596, 9.427], [8.897, 4.782, 3.113], [4.759, 4.198, 0.62], [9.207, 8.044, 5.956], [7.015, 6.698, 6.3], [4.716, 1.516, 10.415], [7.291, 4.111, 7.61], [5.062, 4.553, 5.942], [6.086, 5.813, 9.509]], "Si": [[6.082, 9.636, 4.203], [7.403, 4.256, 3.426], [7.664, 2.626, 8.026], [8.596, 8.678, 9.235], [0.014, 6.622, 8.693], [8.793, 2.758, 5.401], [9.731, 0.183, 0.605], [2.924, 7.033, 1.905], [4.963, 1.953, 8.879], [10.459, 7.804, 4.992], [2.516, 2.024, 7.098], [9.172, 4.285, 9.809], [2.403, 4.166, 2.897], [3.505, 4.719, 5.793], [5.787, 6.84, 2.796], [4.815, 4.817, 9.736], [7.846, 1.388, 2.914], [0.862, 9.225, 2.706], [7.18, 6.259, 0.035], [7.649, 8.166, 6.422], [10.264, 4.764, 4.013], [0.969, 2.363, 9.743], [2.052, 7.261, 6.803]]}}, "structure_relaxed_by_dft": {"cubic_cell_side_angstrom": 10.59, "positions_angstrom": {"Al": [[2.944, 0.049, 4.615], [2.754, 7.227, 9.543], [3.851, 2.705, 0.803], [6.628, 5.032, 6.31]], "Mg": [[1.859, 4.836, 10.502]], "O": [[6.897, 9.351, 5.588], [3.797, 1.418, 7.933], [4.546, 10.05, 4.477], [7.083, 2.833, 2.641], [8.839, 10.043, 10.064], [10.287, 8.81, 3.75], [1.35, 8.195, 5.656], [8.575, 2.852, 9.321], [7.488, 3.808, 5.049], [2.649, 8.076, 8.048], [1.699, 7.833, 2.498], [6.304, 8.222, 3.415], [8.745, 0.941, 1.651], [3.032, 4.639, 4.271], [6.786, 0.235, 3.342], [6.444, 1.596, 8.336], [0.782, 4.032, 3.1], [1.091, 6.537, 9.892], [4.885, 3.588, 8.734], [8.198, 4.991, 0.28], [2.343, 1.068, 5.842], [6.384, 6.691, 1.329], [0.115, 9.712, 1.379], [3.103, 2.832, 2.374], [8.82, 1.701, 4.184], [2.343, 2.89, 10.414], [4.196, 6.907, 2.891], [8.013, 7.566, 10.214], [2.423, 5.414, 1.764], [8.547, 2.019, 6.794], [10.036, 3.775, 5.321], [1.877, 10.315, 3.333], [0.178, 1.192, 10.482], [1.231, 2.062, 8.179], [7.662, 8.788, 7.931], [3.345, 7.672, 0.499], [3.141, 6.242, 6.229], [10.048, 8.135, 8.718], [0.124, 3.795, 10.136], [2.703, 3.574, 6.654], [0.795, 6.335, 7.3], [9.455, 5.496, 8.73], [10.587, 6.247, 4.48], [6.328, 5.433, 3.49], [3.4, 5.591, 9.373], [8.885, 4.759, 3.125], [4.693, 4.242, 0.63], [9.222, 8.028, 5.951], [7.007, 6.715, 6.274], [4.74, 1.545, 10.449], [7.28, 4.133, 7.61], [5.056, 4.533, 5.933], [6.05, 5.855, 9.525]], "Si": [[6.086, 9.626, 4.217], [7.387, 4.228, 3.424], [7.633, 2.637, 8.01], [8.612, 8.68, 9.222], [0.016, 6.63, 8.674], [8.786, 2.756, 5.402], [9.74, 0.172, 0.615], [2.938, 7.014, 1.895], [4.962, 1.972, 8.912], [10.479, 7.796, 4.988], [2.523, 2.029, 7.127], [9.168, 4.285, 9.767], [2.392, 4.159, 2.909], [3.5, 4.719, 5.815], [5.801, 6.83, 2.8], [4.796, 4.84, 9.734], [7.84, 1.375, 2.917], [0.881, 9.221, 2.718], [7.179, 6.266, 0.02], [7.663, 8.176, 6.414], [10.256, 4.748, 4.016], [0.963, 2.366, 9.749], [2.05, 7.255, 6.802]]}}, "run_times": ["a learned potential's quench at 7 K/ps in LAMMPS, 4 melts to a run, 4 runs (400 atoms): 4,120 to 5,383 s each on 4 vCPUs (AMD EPYC).", "a learned potential's quench of 6 small cells in LAMMPS (81 atoms): 218 s on 4 vCPUs (AMD EPYC).", "r²SCAN relaxation, 6 runs (78 to 81 atoms): 13 to 37 s each on 16 vCPUs (AMD EPYC, Intel Xeon).", "r²SCAN single point, 6 runs (78 to 81 atoms): 5 to 16 s each on 16 vCPUs (AMD EPYC, Intel Xeon).", "HSE06 single point, 6 runs (78 to 81 atoms): 12 to 25 s each on 16 vCPUs (AMD EPYC, Intel Xeon)."]}